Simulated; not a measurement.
{"property": "ideal tensile strength", "host": "CuPd", "host_structure": "B2", "load": "tension along [1 0 0]", "series": ["Ideal strengths of B2 CuPd", "The ideal strength of B2 crystals in tension along [1 0 0]"], "definition": "The crystal is stretched along [1 0 0], which is z, with its atoms and the other five stresses relaxed. The x axis is along [0 1 0]. The ideal strength is the first peak of the true stress against the engineering strain, along a path that keeps the cell's periodicity and the symmetry that the load leaves. It is an upper bound for a crystal with no defects, and real ones usually fail far below it.", "method": "r²SCAN, PBEsol and RPBE each relaxed the crystal and followed its own path, in VASP 6.6.1 (a patched build), in a cell of 2 atoms with 5,488 k-points and Methfessel–Paxton smearing of 0.2 eV. All values are from plane waves to 600 eV and the PAW datasets Cu_GW and Pd_sv_GW. Stresses were corrected for the basis's Pulay stress. An optimiser of ours relaxed whatever the load's symmetry leaves free, until what was left should change the stress by about 1% or 0.02 GPa, though a point, even the peak, can be some 6% high where the crystal is about to give way. The highest point was then nudged, within that symmetry, and relaxed again more tightly. A fall of under 2% or 0.12 GPa isn't counted as a peak. The peak is the highest calculated point, so its strain can be off by half a step, and its stress can be about 2% low. The runs had no spin, and at the highest stress a start from parallel moments found no lower state. r²SCAN's path was tested near its highest stress, and further back if it was unstable there. The test took the phonons by finite displacements (Phonopy), at the 16 wavevectors of a supercell of 32 atoms with 216 k-points, and long waves in every direction from the elastic constants under that stress. It misses instabilities at other wavevectors, and any that has healed by that strain. Wavevectors are in the conventional cell's reciprocal vectors. There is no spin–orbit coupling, zero-point motion or temperature.", "known_errors": "On the cases calculated so far, the main method missed its check against published measurements, most of them taken from abstracts or at second hand: the limit in tension should be at least the strength of the best whiskers, nanowires and sheets, and was 2.4 times that at the median of 31 axes. But it was over 10% below in 5, mostly fcc metals along [1 1 0], whose measurements are themselves doubtful. Over all, the order was right in 84% of the pairs whose measurements differ by over 30%. In a sample of cases, a finer k-mesh with less smearing moved most peaks by under 1%, but several metals' by up to 7%. Where a curve pauses, the mesh can also decide whether that pause counts as the first peak, and so change the value severalfold. Single points in a second code, our DFT code, on the same structures gave most peak stresses within 2%, and all over 1 GPa within 6%. A metal's first slope is less certain than its peak. ", "doubts": ["Some of these results are doubtful; see the notes after them."], "peak_stress_GPa": {"r2SCAN": 1.71, "PBEsol": 1.58, "RPBE": 1.26}, "agreement": "The methods span 0.45 GPa, or 30% of their mean size.", "strain_at_the_peak_percent": {"r2SCAN": 7.5, "PBEsol": 6.8, "RPBE": 7.5}, "how_the_path_ends": {"r2SCAN, PBEsol and RPBE": "The stress passes through a smooth peak."}, "earlier_instability": "In r²SCAN the path becomes unstable at about 3.0% strain and 1.28 GPa, which is 75% of its highest stress, by a soft phonon at q = (0.5, 0, 0.5). Beyond that the crystal would leave this path. It may fail there, or turn into a less symmetric form that carries more, which wasn't followed.", "peak_stress_over_modulus_under_this_load_r2SCAN": 0.03, "unstrained_crystal": {"space_group": "Pm-3m (221)", "conventional_cell_to_which_the_indices_refer": {"r2SCAN": {"a_ang": 2.98}, "PBEsol": {"a_ang": 2.961}, "RPBE": {"a_ang": 3.046}}, "modulus_under_this_load_from_the_elastic_constants_r2SCAN_GPa": 58, "the_same_from_a_parabola_through_the_path's_first_three_points_r2SCAN_GPa": 59, "structure_r2SCAN": {"cell_ang": [[0.0, 0.0, 2.98], [2.98, 0.0, 0.0], [0.0, 2.98, 0.0]], "atoms_ang": ["Cu 0.000 0.000 0.000", "Pd 1.490 1.490 1.490"]}}, "path_r2SCAN": {"columns": ["strain_percent", "stress_GPa", "energy_meV_per_atom", "volume_change_percent", "strain_along_x_percent", "strain_along_y_percent", "the_Cu–Cu_bond_that_stretches_most_ang"], "rows": ["0.0 | 0.01 | 0.0 | 0.0 | 0.0 | 0.0 | 2.98", "1.0 | 0.54 | 0.2 | 0.1 | -0.4 | -0.4 | 3.01", "2.5 | 1.14 | 1.3 | 0.2 | -1.1 | -1.1 | 3.054", "3.1 | 1.33 | 1.9 | 0.3 | -1.4 | -1.4 | 3.073", "3.8 | 1.45 | 2.6 | 0.3 | -1.7 | -1.7 | 3.092", "4.4 | 1.55 | 3.4 | 0.4 | -1.9 | -1.9 | 3.11", "5.0 | 1.6 | 4.2 | 0.4 | -2.2 | -2.2 | 3.129", "5.6 | 1.64 | 5.1 | 0.4 | -2.5 | -2.5 | 3.148", "6.2 | 1.65 | 5.9 | 0.5 | -2.8 | -2.8 | 3.166", "7.5 | 1.71 | 7.6 | 0.5 | -3.3 | -3.3 | 3.203", "8.8 | 1.68 | 9.2 | 0.5 | -3.9 | -3.9 | 3.241", "10.0 | 1.43 | 10.7 | 0.5 | -4.4 | -4.4 | 3.278"]}, "tests_of_stability_r2SCAN": {"columns": ["strain_percent", "lowest_phonon", "stiffness_of_the_softest_long_wave_GPa"], "rows": ["3.1 | 0.36i THz at q = (0.5, 0, 0.5) | 12.4", "3.8 | 0.70i THz at q = (0.5, 0, 0.5) | 10.6", "4.4 | 0.90i THz at q = (0.5, 0, 0.5) | 9.2", "5.6 | 1.15i THz at q = (0.5, 0, 0.5) | 7.3"]}, "path_PBEsol_strain_percent_and_stress_GPa": "0.0 0.01; 1.0 0.51; 2.5 1.04; 5.0 1.48; 6.2 1.55; 6.8 1.58; 7.5 1.54; 10.0 0.94", "path_RPBE_strain_percent_and_stress_GPa": "0.0 -0.01; 1.0 0.37; 2.5 0.8; 5.0 1.17; 6.2 1.23; 6.9 1.24; 7.5 1.26; 7.8 1.25; 8.1 1.25; 8.4 1.23; 8.8 1.2; 10.0 0.95", "at_the_highest_stress_r2SCAN": {"space_group": "P4/mmm (123)", "stresses_xx_yy_zz_yz_xz_xy_GPa_tension_positive": [0.01, 0.01, 1.71, 0.0, 0.0, 0.0], "bonds_in_the_cell_with_their_lengths_unstrained_and_here_ang": ["1 Cu–Cu: 2.98 to 3.20", "1 Pd–Pd: 2.98 to 3.20", "8 Cu–Pd: 2.58 to 2.59", "2 Cu–Cu: 2.98 to 2.88", "2 Pd–Pd: 2.98 to 2.88"], "structure": {"cell_ang": [[0.0, 0.0, 3.203], [2.881, 0.0, 0.0], [0.0, 2.881, 0.0]], "atoms_ang": ["Cu 0.000 0.000 0.000", "Pd 1.441 1.441 1.602"]}}, "notes_on_the_results": {"doubts": ["The peak in RPBE is under 1.5 GPa. The k-mesh can move a metal's stress by a few tenths of a GPa, so it is rough, and may be a ripple that hides a later peak."]}, "run_times": ["r²SCAN relaxation of the crystal, in VASP (2 atoms): 168 s on 16 vCPUs (AMD EPYC).", "r²SCAN relaxations along the path, in VASP (2 atoms): 461 s on 16 vCPUs (Intel Xeon).", "r²SCAN single point at the peak, and a trial of moments, in VASP (2 atoms): 232 s on 16 vCPUs (AMD EPYC).", "r²SCAN phonons and stiffness of the unstrained crystal, in VASP (32 atoms): 3,199 s on 32 vCPUs (AMD EPYC).", "r²SCAN phonons and stiffness of the strained crystal, in VASP, 4 runs (32 atoms): 2,857 to 4,261 s each on 32 vCPUs (AMD EPYC, Intel Xeon).", "PBEsol relaxation of the crystal, in VASP (2 atoms): 34 s on 16 vCPUs (AMD EPYC).", "PBEsol relaxations along the path, in VASP (2 atoms): 246 s on 16 vCPUs (Intel Xeon).", "RPBE relaxation of the crystal, in VASP (2 atoms): 44 s on 16 vCPUs (AMD EPYC).", "RPBE relaxations along the path, in VASP (2 atoms): 426 s on 16 vCPUs (Intel Xeon)."]}